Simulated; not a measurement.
{"subject": "Diffusion of the N interstitial along the Σ13 (31-40) twin boundary of TaN (WC type)", "series": ["Interstitials diffusing along the Σ13 (31-40) twin boundary of TaN (WC type), in which the moving element changes", "Diffusion of the N interstitial along grain boundaries of TaN (WC type), in which the boundary changes"], "method": "Plane-wave PAW r²SCAN, at a cutoff of 510 eV, with no spin–orbit coupling, zero-point energy, tunnelling or entropy. The periodic cell has 216 sites and one defect, 8.7 Å from its images. Its size is fixed, as are the atoms at its second boundary, 13.0 Å away. The perfect crystal's cell has 128 sites, and meshes that are about as dense. The perfect crystal's lowest form was also relaxed in r²SCAN in a cell of 432 sites. That changes its lowest energy by -0.12 eV in r²SCAN, and the segregation energies count from there. PBEsol and RPBE take r²SCAN's change. The perfect crystal's barriers are still the smaller cell's. A learned potential proposed the defect's forms and the hops between them, some of several atoms at once, within about 4.5 Å of the boundary. An optimiser of ours then relaxed on r²SCAN's forces the forms that might be lowest, and the forms and saddles of the lowest routes, aiming at 0.03 eV/Å, on 4 k-points and with a Gaussian smearing of 0.25 eV. Those runs had no spin. Hops in which atoms pass from site to site in a ring round the cell were left out. Each relaxed hop was traced from end to end, in steps that move no atom by more than about 1 Å, so a short one may have no points but its ends and its top. No frequencies were calculated. Each energy is a single point on 22 k-points, with a search for lower electronic states, extrapolated from a smearing of 0.15 eV. There the program solves a few k-points and interpolates to the rest, and the search's trials take a coarser mesh. The other methods are such single points on r²SCAN's deciding structures, on 22 k-points, scaled to their own volume of TaN: PBEsol (480 eV, lengths × 0.9954) and RPBE (480 eV, lengths × 1.0098). Lengths, charges and moments are r²SCAN's. A route is a chain of hops that carries the defect on without end, at least partly along the named direction, and its migration barrier is its highest point over that defect's lowest form. Of the host's atoms only N was sent from site to site, so forms and routes with antisites weren't sought, though any that turned up count. They could raise or lower the barrier. The clean boundary has the crystal's composition, and a strongly bound defect may mean that a real one doesn't. Each migration barrier counts from the lowest state in its own cell, so where the boundary binds the mover it can have a higher one than the crystal and still carry more.", "known_errors": "In random cases without a gap, a second search, twice as hard and on another potential, changed the easiest direction's value by 0.03 eV on average (2% of the mean value), and by over 0.1 eV in 4 of 32, and the other direction's by 0.02 eV on average (1% of the mean value), and by over 0.1 eV in 3 of 32. In tests, mostly of metals' grain boundaries, a new search in a cell of about twice the area changed the easiest direction's value by 0.15 eV on average (8% of the mean value), and by over 0.1 eV in 7 of 12, and the other direction's by 0.13 eV on average (6% of the mean value), and by over 0.1 eV in 3 of 11. One ordered boundary or interface at 0 K isn't a real one, which is more disordered and has many routes. ", "lab_check": "Too few measurements could be compared to pass or fail our migration barriers in conducting compounds. The mean error of r²SCAN was 1.56 eV for 3 loosely measured activation energies of guests in films of TiN (205% of their size, with all of ours too high). Such measurements disagree widely, and a film may have open gaps between its grains.", "clean_boundary": {"method": "r²SCAN", "crystal": "WC type", "sigma": 13, "disorientation_deg": 27.8, "energy_J_m2": 2.089, "excess_volume_A": 0.3, "work_of_separation_J_m2": 4.46, "roomiest_hole_radius_A": 2.16, "roomiest_hole_radius_in_the_bulk_A": 1.84, "repeat_in_coincidence_cells": 1, "found_by": "A search of 6,827 trials on interatomic potentials, ranked by the learned PET-MAD, varied the grains' slide, the boundary's number of atoms and its repeat, at the crystal's composition. r²SCAN relaxed the lowest candidates, and this is the lowest of those that ended soundly, or the simplest that ties with it."}, "in_the_perfect_crystal": [{"defect": "the N interstitial", "searched": {"PET-MAD": {"starts": 44, "forms": 4, "paths": 220}, "r²SCAN": {"forms": 3, "paths": 1}}, "forms": [{"form": "A", "N_atom_farthest_off_a_site": {"neighbours_A": {"Ta": [1.83, 1.83, 1.83]}, "next_atom_beyond_those_A": 2.38, "Voronoi_volume_A3": 8.2, "from_the_nearest_N_site_A": 2.23, "Bader_charge_e": -1.38}, "host_atoms_well_off_their_sites": 1, "over_the_lowest_form_eV": {"r²SCAN": 0.0}}, {"form": "B", "N_atom_farthest_off_a_site": {"neighbours_A": {"N": [1.3]}, "next_atom_beyond_those_A": 1.98, "Voronoi_volume_A3": 8.3, "from_the_nearest_N_site_A": 0.65, "Bader_charge_e": -1.04}, "over_the_lowest_form_eV": {"r²SCAN": 0.39}}, {"form": "C", "N_atom_farthest_off_a_site": {"neighbours_A": {"N": [1.34]}, "next_atom_beyond_those_A": 2.03, "Voronoi_volume_A3": 8.3, "from_the_nearest_N_site_A": 0.7, "Bader_charge_e": -1.09}, "over_the_lowest_form_eV": {"r²SCAN": 1.2}}], "main_hops": [{"hop": 1, "between_forms": ["A", "C"], "atoms_that_move_A": [["N", 1.78]], "N_at_the_top": {"neighbours_A": {"N": [1.72], "Ta": [1.9, 1.98]}, "next_atom_beyond_those_A": 2.19, "Voronoi_volume_A3": 8.3, "Bader_charge_e": -1.24}, "top_over_its_two_ends_eV": {"r²SCAN": [2.7, 1.5]}, "top_over_the_lowest_form_eV": {"r²SCAN": 2.7}}], "lowest_route_in_any_direction": {"hops_in_a_repeat": 2, "repeat_A": 2.88, "highest_hop": 1, "migration_barrier_eV": {"r²SCAN": 2.7, "PBEsol": 2.22, "RPBE": 2.42}}}], "at_the_boundary": [{"defect": "the N interstitial", "searched": {"PET-MAD": {"starts": 234, "forms": 83, "paths": 383}, "r²SCAN": {"forms": 19, "paths": 8, "further_tops_looked_at": 8}}, "forms": [{"form": "A", "N_atom_farthest_off_a_site": {"height_A": 0.23, "neighbours_A": {"Ta": [2.0, 2.11, 2.11]}, "next_atom_beyond_those_A": 2.41, "Voronoi_volume_A3": 10.6, "from_the_nearest_N_site_A": 2.34, "Bader_charge_e": -1.61}, "host_atoms_well_off_their_sites": 1, "over_the_lowest_form_eV": {"r²SCAN": 0.0}}, {"form": "B", "N_atom_farthest_off_a_site": {"height_A": 1.01, "neighbours_A": {"Ta": [1.89, 1.98, 1.98, 2.02]}, "next_atom_beyond_those_A": 2.49, "Voronoi_volume_A3": 10.6, "from_the_nearest_N_site_A": 2.41, "Bader_charge_e": -1.64}, "host_atoms_well_off_their_sites": 1, "over_the_lowest_form_eV": {"r²SCAN": 0.62}}, {"form": "C", "N_atom_farthest_off_a_site": {"height_A": 2.24, "neighbours_A": {"Ta": [1.92, 1.98, 1.98, 2.01]}, "next_atom_beyond_those_A": 2.34, "Voronoi_volume_A3": 9.0, "from_the_nearest_N_site_A": 2.24, "Bader_charge_e": -1.55}, "host_atoms_well_off_their_sites": 1, "over_the_lowest_form_eV": {"r²SCAN": 2.05}}, {"form": "D", "N_atom_farthest_off_a_site": {"height_A": 2.8, "neighbours_A": {"Ta": [1.98, 1.99, 2.04, 2.04]}, "next_atom_beyond_those_A": 2.34, "Voronoi_volume_A3": 8.9, "from_the_nearest_N_site_A": 2.22, "Bader_charge_e": -1.49}, "host_atoms_well_off_their_sites": 1, "over_the_lowest_form_eV": {"r²SCAN": 2.4}}, {"form": "E", "N_atom_farthest_off_a_site": {"height_A": 2.16, "neighbours_A": {"Ta": [1.92, 1.95, 1.99, 2.06]}, "next_atom_beyond_those_A": 2.38, "Voronoi_volume_A3": 9.3, "from_the_nearest_N_site_A": 2.28, "Bader_charge_e": -1.58}, "host_atoms_well_off_their_sites": 2, "over_the_lowest_form_eV": {"r²SCAN": 3.08}}, {"form": "F", "N_atom_farthest_off_a_site": {"height_A": 2.17, "neighbours_A": {"Ta": [1.92, 1.95, 1.99, 2.06]}, "next_atom_beyond_those_A": 2.36, "Voronoi_volume_A3": 9.6, "from_the_nearest_N_site_A": 2.25, "Bader_charge_e": -1.6}, "host_atoms_well_off_their_sites": 2, "over_the_lowest_form_eV": {"r²SCAN": 3.17}}, {"form": "G", "N_atom_farthest_off_a_site": {"height_A": 2.84, "neighbours_A": {"N": [1.37]}, "next_atom_beyond_those_A": 2.04, "Voronoi_volume_A3": 8.8, "from_the_nearest_N_site_A": 0.86, "Bader_charge_e": -1.06}, "over_the_lowest_form_eV": {"r²SCAN": 4.1}}, {"form": "H", "N_atom_farthest_off_a_site": {"height_A": 4.73, "neighbours_A": {"Ta": [1.86, 1.87, 1.88]}, "next_atom_beyond_those_A": 2.37, "Voronoi_volume_A3": 8.7, "from_the_nearest_N_site_A": 2.16, "Bader_charge_e": -1.39}, "host_atoms_well_off_their_sites": 1, "over_the_lowest_form_eV": {"r²SCAN": 4.5}}, {"form": "I", "N_atom_farthest_off_a_site": {"height_A": 1.73, "neighbours_A": {"Ta": [1.86, 1.86, 1.88]}, "next_atom_beyond_those_A": 2.19, "Voronoi_volume_A3": 9.1, "from_the_nearest_N_site_A": 1.94, "Bader_charge_e": -1.32}, "host_atoms_well_off_their_sites": 1, "over_the_lowest_form_eV": {"r²SCAN": 4.76}}, {"form": "J", "N_atom_farthest_off_a_site": {"height_A": 1.6, "neighbours_A": {"N": [1.37]}, "next_atom_beyond_those_A": 2.04, "Voronoi_volume_A3": 8.6, "from_the_nearest_N_site_A": 0.85, "Bader_charge_e": -1.06}, "over_the_lowest_form_eV": {"r²SCAN": 4.81}}, {"form": "K", "N_atom_farthest_off_a_site": {"height_A": 2.95, "neighbours_A": {"Ta": [1.8, 1.83, 1.84]}, "next_atom_beyond_those_A": 2.32, "Voronoi_volume_A3": 8.2, "from_the_nearest_N_site_A": 2.14, "Bader_charge_e": -1.35}, "host_atoms_well_off_their_sites": 1, "over_the_lowest_form_eV": {"r²SCAN": 5.93}}], "main_hops": [{"hop": 1, "between_forms": ["A", "B"], "atoms_that_move_A": [["N", 1.94]], "N_at_the_top": {"height_A": 0.54, "neighbours_A": {"Ta": [1.92, 1.92]}, "next_atom_beyond_those_A": 2.47, "Voronoi_volume_A3": 11.5, "Bader_charge_e": -1.6}, "top_over_its_two_ends_eV": {"r²SCAN": [1.92, 1.3]}, "top_over_the_lowest_form_eV": {"r²SCAN": 1.92}}, {"hop": 2, "between_forms": ["G", "I"], "atoms_that_move_A": [["N", 1.44]], "N_at_the_top": {"height_A": 2.18, "neighbours_A": {"Ta": [1.9, 1.94], "N": [2.01]}, "next_atom_beyond_those_A": 2.28, "Voronoi_volume_A3": 9.4, "Bader_charge_e": -1.23}, "top_over_its_two_ends_eV": {"r²SCAN": [2.13, 1.47]}, "top_over_the_lowest_form_eV": {"r²SCAN": 6.23}}, {"hop": 3, "between_forms": ["G", "H"], "atoms_that_move_A": [["N", 1.82]], "N_at_the_top": {"height_A": 4.56, "neighbours_A": {"Ta": [1.92, 1.98], "N": [1.97]}, "next_atom_beyond_those_A": 2.27, "Voronoi_volume_A3": 9.2, "Bader_charge_e": -1.4}, "top_over_its_two_ends_eV": {"r²SCAN": [2.31, 1.91]}, "top_over_the_lowest_form_eV": {"r²SCAN": 6.41}}, {"hop": 4, "between_forms": ["K", "J"], "atoms_that_move_A": [["N", 1.96]], "N_at_the_top": {"height_A": 2.87, "neighbours_A": {"Ta": [1.86, 1.96]}, "next_atom_beyond_those_A": 2.16, "Voronoi_volume_A3": 9.0, "Bader_charge_e": -1.46}, "top_over_its_two_ends_eV": {"r²SCAN": [0.85, 1.97]}, "top_over_the_lowest_form_eV": {"r²SCAN": 6.78}}, {"hop": 5, "between_forms": ["K", "H"], "atoms_that_move_A": [["N", 2.69]], "N_at_the_top": {"height_A": 3.34, "neighbours_A": {"N": [1.75], "Ta": [1.88, 1.95]}, "next_atom_beyond_those_A": 2.22, "Voronoi_volume_A3": 9.1, "Bader_charge_e": -1.14}, "top_over_its_two_ends_eV": {"r²SCAN": [1.23, 2.67]}, "top_over_the_lowest_form_eV": {"r²SCAN": 7.16}}], "lowest_route_along_[0001]": {"hops_in_a_repeat": 2, "repeat_A": {"[0001]": 2.88, "[5-720]": 0.0}, "highest_hop": 1, "migration_barrier_eV": {"r²SCAN": 1.92, "PBEsol": 1.84, "RPBE": 1.7}}, "lowest_route_along_[5-720]": {"hops_in_a_repeat": 7, "repeat_A": {"[0001]": 5.77, "[5-720]": 10.59}, "highest_hop": 5, "migration_barrier_eV": {"r²SCAN": 7.16, "PBEsol": 6.76, "RPBE": 6.48}}}], "result": {"in the perfect crystal": {"migration_barrier_eV": {"r²SCAN": 2.7, "PBEsol": 2.22, "RPBE": 2.42}}, "along [0001]": {"migration_barrier_eV": {"r²SCAN": 1.92, "PBEsol": 1.84, "RPBE": 1.7}}, "along [5-720]": {"migration_barrier_eV": {"r²SCAN": 7.16, "PBEsol": 6.76, "RPBE": 6.48}}, "segregation_energy_eV_negative_if_bound": {"r²SCAN": -5.19, "PBEsol": -5.16, "RPBE": -4.64}, "easiest_top_over_the_lowest_state_in_the_perfect_crystal_eV": {"r²SCAN": -3.27, "PBEsol": -3.32, "RPBE": -2.94}, "easiest_direction_less_the_perfect_crystal_eV": {"r²SCAN": -0.78, "PBEsol": -0.38, "RPBE": -0.72}, "agreement": "The methods agree on the sign. In r²SCAN, PBEsol and RPBE the migration barrier is lower along the boundary. They span 0.40 eV, or 51% of the largest.", "with_the_segregation_energy_counted": {"about": "That difference plus the segregation energy is the change in the activation energy of the flux that this defect carries, while it's dilute and in equilibrium with the perfect crystal. A strongly bound one soon fills its sites, and then gains less. Another defect may carry more.", "easiest_direction_less_the_perfect_crystal_eV": {"r²SCAN": -5.97, "PBEsol": -5.54, "RPBE": -5.36}, "agreement": "The methods agree on the sign. In r²SCAN, PBEsol and RPBE that flux has a lower activation energy along the boundary. They span 0.61 eV, or 10% of the largest."}, "log10_rates": {"about": "The common logarithm of (kT/h) exp(−E/kT), per second, with that migration barrier as E. The prefactor is assumed, and entropies and correlation are left out, so it may be off by a few powers of ten. It's for a defect that is already there.", "at_100_C": {"easiest direction": {"r²SCAN": -13.0, "PBEsol": -12.0, "RPBE": -10.1, "spread": 2.9}, "perfect crystal": {"r²SCAN": -23.6, "PBEsol": -17.1, "RPBE": -19.8, "spread": 6.5}}, "at_400_C": {"easiest direction": {"r²SCAN": -1.2, "PBEsol": -0.6, "RPBE": 0.4, "spread": 1.6}, "perfect crystal": {"r²SCAN": -7.1, "PBEsol": -3.5, "RPBE": -5.0, "spread": 3.6}}}}, "structures": {"of": "the N interstitial, at the boundary, relaxed in r²SCAN", "cell_A": [[8.6542, 0.0, 0.0], [0.0, 10.5877, 0.0], [0.0, 0.0, 25.9979]], "boundary_at_z_A": 13.0, "symbols": "Ta Ta Ta Ta Ta Ta Ta Ta Ta Ta Ta Ta Ta Ta Ta Ta Ta Ta N N N N N N N N N N N N N N N Ta Ta Ta Ta Ta Ta Ta Ta Ta Ta Ta Ta Ta Ta Ta Ta Ta Ta Ta Ta Ta Ta Ta Ta Ta Ta Ta Ta Ta Ta Ta Ta Ta Ta Ta Ta Ta Ta Ta Ta Ta Ta Ta Ta Ta Ta Ta Ta Ta Ta Ta Ta Ta Ta Ta Ta Ta Ta Ta Ta Ta Ta Ta Ta Ta Ta Ta Ta Ta Ta Ta Ta Ta Ta Ta Ta Ta Ta Ta Ta Ta Ta Ta Ta Ta Ta Ta Ta Ta Ta N N N N N N N N N N N N N N N N N N N N N N N N N N N N N N N N N N N N N N N N N N N N N N N N N N N N N N N N N N N N N N N N N N N N N N N N N N N N N N N N N N N N N N N N N N N N N N", "lowest_form_A": [[2.16, 8.17, 0.4], [2.16, 5.35, 1.26], [0.72, 2.62, 1.75], [0.72, 2.69, 24.22], [0.72, 5.56, 24.72], [2.16, 0.36, 25.87], [5.05, 8.17, 0.4], [5.05, 5.35, 1.26], [3.61, 2.62, 1.75], [3.61, 2.69, 24.22], [3.61, 5.56, 24.72], [5.05, 0.36, 25.87], [7.93, 8.17, 0.4], [7.93, 5.35, 1.26], [6.49, 2.62, 1.75], [6.49, 2.69, 24.22], [6.49, 5.56, 24.72], [7.93, 0.36, 25.87], [0.72, 4.06, 0.29], [0.72, 6.65, 0.44], [0.72, 0.65, 1.41], [2.16, 7.12, 24.24], [0.72, 9.45, 25.33], [3.61, 4.06, 0.29], [3.61, 6.65, 0.44], [3.61, 0.65, 1.41], [5.05, 7.12, 24.24], [3.61, 9.45, 25.33], [6.49, 4.06, 0.29], [6.49, 6.65, 0.44], [6.49, 0.65, 1.41], [7.93, 7.12, 24.24], [6.49, 9.45, 25.33], [2.16, 10.25, 2.64], [2.16, 7.42, 3.35], [2.16, 4.55, 4.08], [2.16, 1.75, 4.75], [2.16, 9.47, 5.47], [2.16, 6.62, 6.18], [2.16, 3.76, 6.9], [2.16, 0.92, 7.6], [2.16, 8.64, 8.29], [2.16, 5.83, 8.99], [2.16, 2.98, 9.74], [2.17, 0.04, 10.4], [2.15, 7.89, 11.28], [2.16, 5.0, 11.74], [0.72, 10.29, 12.81], [0.72, 2.43, 13.42], [0.72, 5.21, 14.26], [2.15, 7.96, 14.67], [0.72, 0.34, 15.6], [0.72, 3.16, 16.36], [0.72, 6.03, 17.07], [0.72, 8.83, 17.73], [0.72, 1.11, 18.46], [0.72, 3.97, 19.17], [0.72, 6.82, 19.89], [0.72, 9.66, 20.6], [0.72, 1.94, 21.27], [0.72, 4.75, 21.98], [0.72, 7.6, 22.75], [0.72, 10.56, 23.42], [5.05, 10.25, 2.64], [5.05, 7.42, 3.35], [5.05, 4.55, 4.08], [5.05, 1.75, 4.75], [5.05, 9.47, 5.47], [5.05, 6.62, 6.18], [5.05, 3.76, 6.9], [5.05, 0.92, 7.6], [5.05, 8.65, 8.28], [5.05, 5.83, 8.98], [5.05, 2.99, 9.75], [5.05, 0.03, 10.4], [5.05, 7.89, 11.22], [5.05, 5.03, 11.73], [3.62, 10.24, 12.86], [3.61, 2.41, 13.4], [3.62, 5.21, 14.28], [5.05, 7.96, 14.74], [3.61, 0.33, 15.63], [3.61, 3.15, 16.36], [3.6, 6.03, 17.07], [3.6, 8.83, 17.73], [3.61, 1.11, 18.46], [3.61, 3.97, 19.17], [3.61, 6.82, 19.89], [3.61, 9.66, 20.6], [3.61, 1.94, 21.27], [3.61, 4.75, 21.98], [3.61, 7.6, 22.75], [3.61, 10.56, 23.42], [7.93, 10.25, 2.64], [7.93, 7.42, 3.35], [7.93, 4.55, 4.08], [7.93, 1.75, 4.75], [7.93, 9.47, 5.47], [7.93, 6.62, 6.18], [7.93, 3.76, 6.9], [7.93, 0.92, 7.6], [7.93, 8.64, 8.29], [7.93, 5.83, 8.99], [7.93, 2.98, 9.74], [7.93, 0.04, 10.4], [7.94, 7.89, 11.28], [7.94, 5.0, 11.74], [6.48, 10.24, 12.86], [6.49, 2.41, 13.4], [6.48, 5.21, 14.28], [7.95, 7.96, 14.67], [6.49, 0.33, 15.63], [6.49, 3.15, 16.36], [6.49, 6.03, 17.07], [6.49, 8.83, 17.74], [6.49, 1.11, 18.46], [6.49, 3.97, 19.17], [6.49, 6.82, 19.89], [6.49, 9.66, 20.6], [6.49, 1.94, 21.27], [6.49, 4.75, 21.98], [6.49, 7.6, 22.75], [6.49, 10.56, 23.42], [0.72, 8.63, 2.16], [0.72, 5.77, 2.94], [0.72, 3.0, 3.76], [0.72, 0.11, 4.29], [0.72, 7.84, 5.0], [0.72, 4.99, 5.72], [0.72, 2.12, 6.42], [0.72, 9.88, 7.12], [0.72, 7.03, 7.82], [0.72, 4.18, 8.53], [0.72, 1.35, 9.3], [0.72, 9.04, 9.92], [0.72, 6.25, 10.65], [0.72, 3.46, 11.23], [2.18, 1.17, 12.33], [2.23, 6.43, 13.32], [2.17, 3.92, 13.45], [2.19, 9.95, 14.39], [2.16, 1.96, 15.16], [2.16, 4.81, 15.95], [2.16, 7.59, 16.73], [2.16, 10.47, 17.27], [2.16, 2.74, 18.0], [2.16, 5.59, 18.72], [2.16, 8.46, 19.42], [2.16, 0.71, 20.11], [2.16, 3.55, 20.81], [2.16, 6.4, 21.53], [2.16, 9.24, 22.3], [2.16, 1.56, 22.9], [2.16, 4.3, 23.66], [3.61, 8.63, 2.16], [3.61, 5.77, 2.94], [3.61, 3.0, 3.76], [3.61, 0.11, 4.29], [3.61, 7.84, 5.0], [3.61, 4.99, 5.72], [3.61, 2.13, 6.42], [3.61, 9.88, 7.12], [3.61, 7.03, 7.82], [3.61, 4.19, 8.53], [3.61, 1.36, 9.3], [3.61, 9.02, 9.91], [3.6, 6.29, 10.67], [3.61, 3.47, 11.23], [5.05, 1.15, 12.32], [5.05, 6.5, 13.31], [5.05, 3.93, 13.44], [5.05, 9.93, 14.4], [5.05, 1.95, 15.16], [5.05, 4.81, 15.96], [5.05, 7.58, 16.75], [5.05, 10.47, 17.28], [5.05, 2.74, 18.0], [5.05, 5.59, 18.72], [5.05, 8.46, 19.42], [5.05, 0.71, 20.11], [5.05, 3.55, 20.81], [5.05, 6.4, 21.53], [5.05, 9.24, 22.3], [5.05, 1.56, 22.9], [5.05, 4.3, 23.66], [6.49, 8.63, 2.16], [6.49, 5.77, 2.94], [6.49, 3.0, 3.76], [6.49, 0.11, 4.29], [6.49, 7.84, 5.0], [6.49, 4.99, 5.72], [6.49, 2.13, 6.42], [6.49, 9.88, 7.12], [6.49, 7.03, 7.82], [6.49, 4.19, 8.53], [6.49, 1.36, 9.3], [6.48, 9.02, 9.91], [6.5, 6.3, 10.67], [6.48, 3.47, 11.23], [7.91, 1.17, 12.33], [7.87, 6.43, 13.32], [7.92, 3.92, 13.45], [7.91, 9.95, 14.39], [7.93, 1.96, 15.16], [7.93, 4.81, 15.95], [7.94, 7.59, 16.73], [7.94, 10.47, 17.27], [7.93, 2.74, 18.0], [7.93, 5.59, 18.72], [7.93, 8.46, 19.42], [7.93, 0.71, 20.11], [7.93, 3.55, 20.81], [7.93, 6.4, 21.53], [7.93, 9.24, 22.3], [7.93, 1.56, 22.9], [7.93, 4.3, 23.66], [0.72, 8.3, 12.77]], "top_of_the_easiest_route_A": [[2.16, 8.17, 0.4], [2.16, 5.35, 1.26], [0.72, 2.62, 1.75], [0.72, 2.69, 24.22], [0.72, 5.56, 24.72], [2.16, 0.36, 25.87], [5.05, 8.17, 0.4], [5.05, 5.35, 1.26], [3.61, 2.62, 1.75], [3.61, 2.69, 24.22], [3.61, 5.56, 24.72], [5.05, 0.36, 25.87], [7.93, 8.17, 0.4], [7.93, 5.35, 1.26], [6.49, 2.62, 1.75], [6.49, 2.69, 24.22], [6.49, 5.56, 24.72], [7.93, 0.36, 25.87], [0.72, 4.06, 0.29], [0.72, 6.65, 0.44], [0.72, 0.65, 1.41], [2.16, 7.12, 24.24], [0.72, 9.45, 25.33], [3.61, 4.06, 0.29], [3.61, 6.65, 0.44], [3.61, 0.65, 1.41], [5.05, 7.12, 24.24], [3.61, 9.45, 25.33], [6.49, 4.06, 0.29], [6.49, 6.65, 0.44], [6.49, 0.65, 1.41], [7.93, 7.12, 24.24], [6.49, 9.45, 25.33], [2.17, 10.25, 2.63], [2.17, 7.41, 3.34], [2.17, 4.54, 4.07], [2.17, 1.73, 4.74], [2.17, 9.46, 5.45], [2.18, 6.6, 6.15], [2.18, 3.74, 6.88], [2.17, 0.9, 7.61], [2.18, 8.62, 8.23], [2.19, 5.78, 8.93], [2.17, 2.95, 9.74], [2.15, -0.01, 10.42], [2.31, 7.76, 11.02], [2.18, 4.98, 11.72], [0.58, 10.35, 12.96], [0.7, 2.46, 13.42], [0.73, 5.25, 14.26], [2.16, 7.98, 14.71], [0.69, 0.38, 15.68], [0.7, 3.19, 16.37], [0.71, 6.06, 17.08], [0.71, 8.86, 17.76], [0.7, 1.14, 18.49], [0.71, 3.99, 19.18], [0.71, 6.84, 19.9], [0.71, 9.68, 20.62], [0.71, 1.95, 21.28], [0.72, 4.77, 21.98], [0.72, 7.62, 22.76], [0.72, 10.57, 23.42], [5.05, 10.25, 2.63], [5.06, 7.41, 3.34], [5.06, 4.54, 4.07], [5.06, 1.74, 4.74], [5.06, 9.46, 5.46], [5.06, 6.6, 6.16], [5.06, 3.74, 6.89], [5.06, 0.9, 7.61], [5.08, 8.63, 8.26], [5.08, 5.8, 8.96], [5.06, 2.96, 9.75], [5.04, 0.0, 10.43], [5.12, 7.88, 11.2], [5.07, 5.01, 11.72], [3.51, 10.14, 12.94], [3.59, 2.38, 13.41], [3.61, 5.22, 14.27], [5.01, 7.97, 14.75], [3.58, 0.37, 15.68], [3.59, 3.18, 16.37], [3.59, 6.06, 17.07], [3.59, 8.86, 17.76], [3.59, 1.14, 18.49], [3.6, 3.99, 19.18], [3.6, 6.84, 19.9], [3.6, 9.68, 20.62], [3.6, 1.95, 21.28], [3.6, 4.77, 21.99], [3.6, 7.61, 22.76], [3.6, 10.57, 23.42], [7.94, 10.25, 2.63], [7.94, 7.41, 3.34], [7.94, 4.54, 4.07], [7.94, 1.74, 4.74], [7.94, 9.46, 5.46], [7.95, 6.6, 6.16], [7.94, 3.74, 6.89], [7.94, 0.9, 7.6], [7.95, 8.63, 8.27], [7.96, 5.81, 8.97], [7.94, 2.96, 9.75], [7.92, 0.02, 10.42], [8.02, 7.9, 11.22], [7.96, 5.03, 11.72], [6.42, 10.21, 12.9], [6.47, 2.42, 13.41], [6.49, 5.25, 14.26], [7.88, 7.97, 14.78], [6.45, 0.36, 15.66], [6.48, 3.19, 16.36], [6.48, 6.06, 17.08], [6.47, 8.86, 17.76], [6.48, 1.14, 18.48], [6.48, 3.99, 19.18], [6.48, 6.84, 19.9], [6.48, 9.68, 20.62], [6.48, 1.95, 21.28], [6.48, 4.77, 21.99], [6.49, 7.62, 22.76], [6.49, 10.57, 23.42], [0.72, 8.63, 2.15], [0.73, 5.76, 2.94], [0.73, 2.98, 3.76], [0.73, 0.1, 4.28], [0.73, 7.83, 4.99], [0.73, 4.97, 5.71], [0.73, 2.1, 6.42], [0.73, 9.86, 7.1], [0.74, 7.01, 7.79], [0.73, 4.15, 8.52], [0.72, 1.33, 9.3], [0.73, 9.02, 9.87], [0.78, 6.24, 10.61], [0.73, 3.45, 11.24], [2.12, 1.12, 12.36], [2.2, 6.45, 13.32], [2.17, 3.93, 13.45], [2.15, 9.99, 14.53], [2.15, 1.99, 15.19], [2.16, 4.83, 15.95], [2.14, 7.62, 16.75], [2.14, 10.51, 17.32], [2.15, 2.77, 18.02], [2.15, 5.62, 18.72], [2.15, 8.48, 19.44], [2.15, 0.73, 20.13], [2.15, 3.57, 20.82], [2.16, 6.42, 21.54], [2.16, 9.25, 22.31], [2.16, 1.57, 22.9], [2.16, 4.3, 23.66], [3.61, 8.63, 2.15], [3.61, 5.76, 2.94], [3.61, 2.98, 3.76], [3.61, 0.1, 4.28], [3.62, 7.83, 4.99], [3.62, 4.97, 5.71], [3.62, 2.1, 6.42], [3.62, 9.86, 7.1], [3.63, 7.0, 7.78], [3.63, 4.15, 8.52], [3.59, 1.31, 9.31], [3.64, 9.0, 9.85], [3.68, 6.2, 10.61], [3.62, 3.43, 11.23], [4.99, 1.1, 12.34], [5.05, 6.52, 13.27], [5.04, 3.93, 13.44], [5.0, 9.95, 14.44], [5.03, 1.97, 15.17], [5.04, 4.84, 15.94], [5.03, 7.61, 16.77], [5.03, 10.5, 17.31], [5.04, 2.77, 18.01], [5.04, 5.62, 18.72], [5.04, 8.48, 19.44], [5.04, 0.73, 20.13], [5.04, 3.57, 20.82], [5.04, 6.41, 21.54], [5.04, 9.25, 22.31], [5.04, 1.57, 22.9], [5.05, 4.3, 23.66], [6.5, 8.63, 2.15], [6.5, 5.76, 2.94], [6.5, 2.99, 3.76], [6.5, 0.1, 4.28], [6.5, 7.83, 4.99], [6.5, 4.97, 5.71], [6.5, 2.1, 6.42], [6.5, 9.86, 7.11], [6.51, 7.01, 7.8], [6.51, 4.16, 8.53], [6.48, 1.33, 9.3], [6.52, 9.01, 9.89], [6.55, 6.29, 10.64], [6.5, 3.46, 11.23], [7.85, 1.2, 12.31], [7.96, 6.57, 13.26], [7.92, 3.96, 13.44], [7.87, 9.96, 14.47], [7.9, 1.98, 15.18], [7.92, 4.84, 15.95], [7.92, 7.61, 16.78], [7.91, 10.5, 17.31], [7.92, 2.77, 18.01], [7.92, 5.62, 18.73], [7.92, 8.48, 19.44], [7.92, 0.73, 20.13], [7.92, 3.57, 20.82], [7.93, 6.41, 21.54], [7.93, 9.25, 22.31], [7.93, 1.57, 22.9], [7.93, 4.3, 23.66], [1.52, 8.76, 12.45]]}, "run_times": ["search for forms and paths on the learned potential PET-MAD (217 atoms): 13,575 s on 16 vCPUs (AMD EPYC).", "r²SCAN relaxations of forms, paths and saddles in the DFT code, 31 runs (217 atoms): 646 to 12,063 s each on 16 vCPUs (AMD EPYC, Intel Xeon, Intel Xeon 6975P-C).", "search for forms and paths on the learned potential PET-MAD, 13 runs (129 to 217 atoms): 6 to 1,973 s each on 8 vCPUs (AMD EPYC, Intel Xeon).", "r²SCAN single point, with a search for lower electronic states, in the DFT code, 23 runs (129 to 433 atoms): 38 to 117 s each on one H100.", "PBEsol stresses of the perfect crystal, for its lattice, in the DFT code (2 atoms): 7 s on 16 vCPUs (AMD EPYC).", "PBEsol single point, with a search for lower electronic states, in the DFT code, 5 runs (129 to 217 atoms): 26 to 38 s each on one H100.", "RPBE stresses of the perfect crystal, for its lattice, in the DFT code (2 atoms): 10 s on 16 vCPUs (AMD EPYC).", "RPBE single point, with a search for lower electronic states, in the DFT code, 5 runs (129 to 217 atoms): 29 to 54 s each on one H100.", "r²SCAN single point, with a search for lower electronic states, in the DFT code, in which at least one calculation stopped for want of memory: 155 s on 16 vCPUs (Intel Xeon).", "r²SCAN single point, with a search for lower electronic states, in the DFT code (216 atoms): 1,063 s on 32 vCPUs (AMD EPYC).", "PBEsol single point, with a search for lower electronic states, in the DFT code, 2 runs (128 to 216 atoms): 308 to 1,572 s each on 16 vCPUs (AMD EPYC).", "RPBE single point, with a search for lower electronic states, in the DFT code, 2 runs (128 to 216 atoms): 261 to 1,078 s each on 16 vCPUs (AMD EPYC, Intel Xeon).", "r²SCAN relaxations of forms, paths and saddles in the DFT code, 4 runs (129 atoms): 2,512 to 3,908 s each on 8 vCPUs (Intel Xeon).", "r²SCAN single point, with a search for lower electronic states, in the DFT code (128 atoms): 491 s on 16 vCPUs (AMD EPYC).", "r²SCAN relaxation (129 atoms): 339 s on 8 vCPUs (AMD EPYC).", "r²SCAN relaxation (433 atoms): 31 s on one H100."]}